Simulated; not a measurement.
{"series": "Local modes of B_Si–C_i in 4H-SiC, by charge", "what_changes": "the charge", "about": "These values are gathered from the members' own records, and the series may have further members that aren't given here. A pair of members is compared in the methods that have both. The methods disagree on it if two put it in opposite orders, each by more than any stated margin, and it's otherwise too close to tell if one is within that margin. Signs are counted likewise. A percentage is null where the mean size is within the margin. Agreement between methods doesn't show that they're right.", "quantities": [{"quantity": "the harmonic wavenumber of the highest local vibrational mode of the defect's light atoms and their neighbours, in cm⁻¹", "methods_and_checks": ["Plane-wave PAW DFT in VASP, by finite displacements, in cells of 64 to 224 sites. Each method relaxes the defect itself, on one fixed lattice. A mode counts as local only outside the host's phonon bands, so a defect with none may still vibrate faster than one whose mode lies in a gap between them. Another method's value is for the mode that is highest in r²SCAN, though it may not be that method's own highest. It's r²SCAN's value times their ratio, which may be from a smaller cell or fewer k-points. A small v is a vacancy. For modes of heavier atoms, r²SCAN passed a check against 45 measured lines in semiconductors, with none in an oxide. It found no mode for one. Its harmonic values of the rest were 2.0% off on average and 9% at worst, and its changes between defects in one host were 8% off, with the right sign in 269 of the 270 that were over 3%. HSE06 was about 2% off, and PBEsol and RPBE 3 to 4% too low."], "members": [{"member": "-1", "note": "In r²SCAN it lies 37% above the host's phonon bands. The light atom with the largest share is B (50%), which is nearest to C at 1.48 Å and C at 1.58 Å.", "r²SCAN": 1309.0, "HSE06": 1322.0, "PBEsol": 1277.0, "RPBE": 1283.0}, {"member": "0", "note": "In r²SCAN it lies 45% above the host's phonon bands. The light atom with the largest share is C (52%), which is nearest to B at 1.46 Å and C at 1.52 Å.", "r²SCAN": 1390.0, "HSE06": 1402.0, "PBEsol": 1351.0, "RPBE": 1359.0}, {"member": "+1", "note": "In r²SCAN it lies 45% above the host's phonon bands. The light atom with the largest share is C (50%), which is nearest to B at 1.45 Å and C at 1.47 Å.", "r²SCAN": 1388.0, "HSE06": 1397.0, "PBEsol": 1354.0, "RPBE": 1361.0}], "agreement": {"margin": 10.0, "all methods": {"on_each_member's_sign": {"agree": 3, "disagree": 0}, "on_each_pair's_order": {"agree": 2, "disagree": 0, "too_close_to_tell": 1}}, "HSE06 against r²SCAN": {"on_each_member's_sign": {"agree": 3, "disagree": 0}, "on_each_pair's_order": {"agree": 2, "disagree": 0, "too_close_to_tell": 1}, "mean_difference": 11.3, "mean_absolute_difference_as_percent_of_the_mean_size": 0.8, "mean_absolute_difference_in_changes_between_members_as_percent_of_their_mean_size": 4.9}, "PBEsol against r²SCAN": {"on_each_member's_sign": {"agree": 3, "disagree": 0}, "on_each_pair's_order": {"agree": 2, "disagree": 0, "too_close_to_tell": 1}, "mean_difference": -35.0, "mean_absolute_difference_as_percent_of_the_mean_size": 2.6, "mean_absolute_difference_in_changes_between_members_as_percent_of_their_mean_size": 8.6}, "RPBE against r²SCAN": {"on_each_member's_sign": {"agree": 3, "disagree": 0}, "on_each_pair's_order": {"agree": 2, "disagree": 0, "too_close_to_tell": 1}, "mean_difference": -28.0, "mean_absolute_difference_as_percent_of_the_mean_size": 2.1, "mean_absolute_difference_in_changes_between_members_as_percent_of_their_mean_size": 6.2}}}]}